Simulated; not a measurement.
{"material": "Pm-3m Ni₃Ge(100) on P-1 HfZrO₄(001) [baddeleyite (001)]", "family": "metals on semiconductors and insulators", "design": {"substrate": "HfZrO4", "film": "Ni3Ge", "fit": 1}, "method": "One abrupt interface between two stoichiometric slabs in vacuum, at 0 K, with the film strained to the substrate. Indices are on the axes of each space group's standard setting. Each crystal was relaxed beforehand in r²SCAN+rVV10 in VASP. The learned potential PET-MAD ranked its faces and endings, and with D3 chose the arrangement, and but for magnetic metals and some other magnets set the film's thinning and inner displacements and each slab's far face, which DFT holds as they are. r²SCAN+rVV10 in our DFT code (PAW, 480 eV, dipole correction) relaxed up to 6 Å on each side of the interface, and the same atoms of each slab alone, for up to three pairs of endings. The values are those of the pair with the highest work of separation less the cost of its two cuts, which is the potential's less what the bare slabs gain in DFT. Band edges are those of the unstrained bulk crystals in HSE06, plus any spin–orbit shift from r²SCAN in VASP, lined up by the atoms' potentials in each slab's middle, and followed to the interface along any field there.", "check_against_measurements": {"summary": "The barriers were compared with published measurements on 249 pairs, whatever face was measured and with a pair's two barriers related by its measured gap, and were 0.45 eV off for electrons and 0.53 for holes (root mean square), with the largest misses on wide gaps. Their differences between two substrates under one metal beat predicting none, though for electrons only narrowly without the gaps of over 5 eV, but those between two metals on one substrate didn't: they were 0.44 eV off against 0.38, though 70% of those measured at 0.2 eV or more had the right sign. The works were compared with those of 62 pairs, mostly from liquid drops on ceramics or glass and then raised by 28% (the median by which the solid metals' calculated surface energies exceed their liquids' measured surface tensions), and were 0.76 J/m² too high on average, most of all on nitrides, SiC and diamond, and their differences were worse than predicting none (1.04 against 0.54 J/m²). The dipole is unchecked. Where two metals' barriers were calculated to differ by 0.65 eV or more, the measured difference was typically a third of that, so a ranking of metals is the calculation's, and may not hold in real contacts. The 25 electron barriers that were calculated at 0.6 eV or less, with 1.5 eV or more for holes, were 0.5 eV too low on average. About a fifth of the library was added after this comparison: most of its magnets, ordered alloys and semimetals, every crystal of over 24 atoms, and those with Pr, Nd or a noble gas. Eleven electron barriers with those metals, seven of them Cr's, were then 0.77 eV off, or 0.43 without Cr on BN, which was 2.2 eV too low. Three more were stopped unfinished.", "properties": {"electron barrier": {"bar": "missed, with an error in a change of substrate of 0.63 eV, against a bar of 0.40 and 1.31 for predicting no change", "least_change_taken_as_resolved": "0.65 eV"}, "hole barrier": {"bar": "missed, with an error in a change of substrate of 0.80 eV, against a bar of 0.40 and 1.71 for predicting no change", "least_change_taken_as_resolved": "0.8 eV"}}, "failed": {"a barrier's change between two metals on one substrate": "an error of 0.44 eV, against a bar of 0.40 and 0.38 for predicting no change", "work of separation": "an error in a change of 1.04 J/m², against a bar of 0.45 and 0.54 for predicting no change"}}, "known_limit": "Against measurements of liquid metals on crystals with a gap, this method's works of separation did worse than predicting no change. They are those of ideal, clean faces, and can be many times the measured ones, above all on diamond, SiC and nitrides.", "warnings": ["HfZrO₄ is a small ordered cell, which stands for a crystal whose mixed atoms are usually disordered. Its gap and band edges may differ from a random one's by a few tenths of an eV.", "Nothing tests how far the two crystals would react in time, or whether this interface could be grown. Other faces, endings or oxygen contents can give very different values."], "caution": "Some of these results are doubtful; see the notes after them.", "substrate": {"formula": "HfZrO4", "space_group": "P-1", "lattice_lengths_A": [5.118, 5.194, 5.295], "face": "(001)", "cells_in_the_ending": 1, "outer_planes_before_relaxing": "O, ZrO at 0.8 Å, HfO at 1.6 Å, O₂ at 2.5 Å (the cut goes through a plane of O₂, and leaves it partly filled, with O)", "on_the_relaxed_bare_face": "each element's outermost atom lies at a depth of 0.0 Å for O, 0.9 Å for Zr and 1.2 Å for Hf", "hse06_gap_eV": 5.37, "r2scan_rvv10_gap_without_spin_orbit_coupling_eV": 4.29, "spin_orbit_coupling_included": true, "bare_ionisation_energy_eV": 8.3, "bare_electron_affinity_eV": 2.93}, "film": {"formula": "Ni3Ge", "space_group": "Pm-3m", "lattice_lengths_A": [3.523, 3.523, 3.523], "face": "(100)", "cells_in_the_ending": 1, "outer_planes_before_relaxing": "Ni₂, NiGe at 1.8 Å", "on_the_relaxed_bare_face": "each element's outermost atom lies at a depth of 0.0 Å for Ni and 1.5 Å for Ge", "note": "The lattice lengths are the unstrained crystal's, and the bare levels the strained film's.", "bare_work_function_eV": 4.99}, "fit": "2 cells of Ni₃Ge(100) on 1 of HfZrO₄(001), with [01-1] along [100], in 26.6 Å² and 80 atoms; the film is strained by +4.2% and +2.7% in the plane and −3.6% along its normal", "values": {"electron_barrier_eV": 1.71, "hole_barrier_eV": 3.65, "work_of_separation_J_per_m2": 2.18, "shortest_distance_across_A": 1.9, "interface_dipole_eV": 0.35}, "standard_errors": {"work_of_separation_J_per_m2": 0.01, "electron_barrier_eV": 0.01, "hole_barrier_eV": 0.01, "interface_dipole_eV": 0.04}, "definitions": {"electron_barrier_eV": "The substrate's conduction edge less the Fermi level.", "hole_barrier_eV": "The Fermi level less the substrate's valence edge.", "work_of_separation_J_per_m2": "The energy to part the interface into two relaxed slabs, with the film still strained.", "shortest_distance_across_A": "The shortest distance between an atom of the substrate and one of the film.", "interface_dipole_eV": "How far joining raises the film's levels against the substrate's, from where a common vacuum level puts them.", "standard_errors": "Rough allowances for tied endings, a field in a slab, charge in r²SCAN's bands or a semimetal's gap on the k-mesh. They aren't statistical, and leave out the method's own error."}, "search": ["the learned potential PET-MAD, with D3's dispersion, relaxed 32 placings of 4 pairs of endings, and has a work of separation of 2.28 J/m² for this one", "HfZrO₄ ends, before relaxing and in one cell of its face, in O, ZrO at 0.8 Å, HfO at 1.6 Å, O₂ at 2.5 Å (the cut goes through a plane of O₂, and leaves it partly filled, with O)", "Ni₃Ge ends, before relaxing and in one cell of its face, in Ni₂, NiGe at 1.8 Å", "HfZrO₄'s indices are on its ordered cell's axes, and its (001) is the (001) face of its parent baddeleyite"], "other_endings": ["in the same DFT with HfZrO₄ ending in O, HfO at 0.8 Å, ZrO at 1.5 Å, O₂ at 2.5 Å (the cut goes through a plane of O₂, and leaves it partly filled, with O), which ranks 0.03 J/m² behind: electron barrier 1.73 eV, hole barrier 3.64 eV, dipole +0.28 eV and work of separation 2.21 J/m², with a bare ionisation energy of 8.36 eV for HfZrO₄ and Ni–O nearest across (its joined cell's furthest atom, of O, moved 0.28 Å)", "in the same DFT with Ni₃Ge ending in NiGe, Ni₂ at 1.8 Å, which ranks 0.50 J/m² behind: electron barrier 1.30 eV, hole barrier 4.07 eV, dipole +0.12 eV and work of separation 1.69 J/m², with a bare work function of 4.35 eV for Ni₃Ge and Ni–O nearest across (its joined cell's furthest atom, of O, moved 0.45 Å)", "another pair of endings ties with the first, in this ranking or in the potential's alone, so its values could have come first"], "bonding": "shortest distance across 1.90 Å (Ni–O, the film's atom first); contacts within 1.17 times their covalent radii and 0.7 Å of both atoms' shortest: Ni–O 11.3 per nm² at 1.90–1.98 Å, Ni–Zr 3.8 per nm² at 2.81 Å", "structure": {"cell_A": [[5.118, 0.0, 0.0], [0.012, 5.194, 0.0], [0.0, 0.0, 48.0]], "symbols": "O O Zr Hf O O O O Hf Zr O O O O Zr Hf O O O O Hf Zr O O O O Zr Hf O O O O Hf Zr O O O O Zr Hf O O O O Hf Zr O O Ni Ge Ni Ni Ni Ge Ni Ni Ni Ge Ni Ni Ni Ge Ni Ni Ni Ge Ni Ni Ni Ge Ni Ni Ni Ge Ni Ni Ni Ge Ni Ni", "substrate_atoms": 48, "positions_from_the_learned_potential_A": [[2.81, 3.72, 7.18], [5.11, 1.07, 7.53], [1.57, 5.01, 8.08], [3.94, 2.48, 8.36], [0.36, 3.68, 8.84], [2.36, 1.36, 9.25], [2.75, 4.0, 9.75], [4.69, 1.72, 10.29], [1.27, 2.86, 10.67], [3.51, 0.26, 11.05], [0.07, 4.31, 11.41], [1.92, 1.36, 12.01], [2.39, 3.86, 12.32], [4.22, 0.89, 13.0], [0.84, 5.0, 13.28], [3.05, 2.41, 13.7], [4.78, 3.48, 13.98], [1.48, 1.3, 14.69], [1.98, 3.94, 14.9], [3.81, 1.76, 15.6], [0.41, 2.83, 15.88], [2.62, 0.24, 16.31], [4.36, 4.34, 16.59], [1.04, 1.37, 17.3], [1.56, 3.86, 17.51], [3.35, 0.88, 18.23], [5.09, 4.99, 18.5], [2.19, 2.4, 18.93], [3.91, 3.47, 19.21], [0.62, 1.28, 19.91], [1.12, 3.93, 20.13], [2.94, 1.75, 20.83], [4.67, 2.82, 21.11], [1.76, 0.23, 21.53], [3.5, 4.33, 21.81], [0.19, 1.35, 22.53], [0.69, 3.85, 22.8], [2.51, 0.89, 23.44], [4.22, 4.97, 23.74], [1.31, 2.36, 24.14], [3.05, 3.46, 24.46], [4.91, 1.23, 25.11], [0.28, 3.87, 25.52], [2.13, 1.65, 26.02], [3.78, 2.75, 26.34], [1.01, 0.19, 26.78], [2.78, 4.31, 27.11], [4.68, 1.47, 27.66], [1.89, 0.15, 40.82], [1.89, 2.74, 40.81], [3.17, 1.45, 39.18], [0.61, 1.45, 39.18], [1.89, 0.15, 37.48], [1.89, 2.74, 37.46], [3.17, 1.45, 35.79], [0.61, 1.45, 35.79], [1.89, 0.15, 34.09], [1.89, 2.74, 34.09], [3.17, 1.46, 32.44], [0.6, 1.45, 32.36], [1.98, 0.16, 30.75], [1.95, 2.72, 30.67], [3.23, 1.36, 29.02], [0.67, 1.4, 29.2], [4.46, 2.75, 40.82], [4.45, 0.15, 40.81], [0.62, 4.04, 39.18], [3.18, 4.04, 39.18], [4.45, 2.75, 37.48], [4.45, 0.15, 37.46], [0.62, 4.04, 35.79], [3.18, 4.04, 35.79], [4.45, 2.74, 34.09], [4.45, 0.15, 34.09], [0.63, 4.03, 32.37], [3.17, 4.05, 32.45], [4.36, 2.79, 30.73], [4.41, 0.12, 30.73], [0.6, 4.06, 29.21], [3.13, 4.01, 28.93]], "relaxed_positions_A": [[2.81, 3.72, 7.18], [5.11, 1.07, 7.53], [1.57, 5.01, 8.08], [3.94, 2.48, 8.36], [0.36, 3.68, 8.84], [2.36, 1.36, 9.25], [2.75, 4.0, 9.75], [4.69, 1.72, 10.29], [1.27, 2.86, 10.67], [3.51, 0.26, 11.05], [0.07, 4.31, 11.41], [1.92, 1.36, 12.01], [2.39, 3.86, 12.32], [4.22, 0.89, 13.0], [0.84, 5.0, 13.28], [3.05, 2.41, 13.7], [4.78, 3.48, 13.98], [1.48, 1.3, 14.69], [1.98, 3.94, 14.9], [3.81, 1.76, 15.6], [0.41, 2.83, 15.88], [2.62, 0.24, 16.31], [4.36, 4.34, 16.59], [1.04, 1.37, 17.3], [1.56, 3.86, 17.51], [3.35, 0.88, 18.23], [5.09, 4.99, 18.5], [2.19, 2.4, 18.93], [3.91, 3.47, 19.21], [0.62, 1.28, 19.91], [1.12, 3.93, 20.13], [2.94, 1.75, 20.83], [4.67, 2.82, 21.11], [1.76, 0.23, 21.53], [3.5, 4.33, 21.81], [0.19, 1.36, 22.51], [0.69, 3.86, 22.78], [2.5, 0.88, 23.44], [4.22, 4.97, 23.75], [1.32, 2.37, 24.15], [3.05, 3.46, 24.44], [4.92, 1.23, 25.09], [0.28, 3.86, 25.49], [2.14, 1.67, 26.01], [3.8, 2.75, 26.36], [1.02, 0.18, 26.75], [2.8, 4.34, 27.07], [4.71, 1.46, 27.65], [1.92, 0.15, 40.8], [1.92, 2.75, 40.8], [3.2, 1.45, 39.16], [0.64, 1.45, 39.16], [1.91, 0.15, 37.47], [1.92, 2.75, 37.44], [3.2, 1.45, 35.78], [0.64, 1.45, 35.78], [1.92, 0.15, 34.08], [1.92, 2.75, 34.08], [3.19, 1.46, 32.43], [0.63, 1.45, 32.34], [2.0, 0.17, 30.73], [2.01, 2.74, 30.64], [3.27, 1.35, 29.0], [0.72, 1.41, 29.18], [4.48, 2.75, 40.8], [4.47, 0.15, 40.8], [0.65, 4.05, 39.16], [3.2, 4.05, 39.16], [4.48, 2.75, 37.47], [4.48, 0.15, 37.44], [0.64, 4.05, 35.78], [3.2, 4.05, 35.78], [4.48, 2.75, 34.08], [4.47, 0.15, 34.08], [0.66, 4.04, 32.34], [3.2, 4.05, 32.43], [4.4, 2.77, 30.72], [4.43, 0.11, 30.7], [0.64, 4.06, 29.2], [3.19, 4.01, 28.9]], "largest_force_eV_per_A": 0.042}, "notes_on_the_results": {"warnings": ["HfZrO₄'s bare levels, and so the dipole, are those of its partly filled plane, and may be far from a real surface's. So may the line-up, where the crystals hardly bond."]}, "run_times": ["structure search with the learned potential PET-MAD and D3 (80 atoms): 250 s on 16 vCPUs (AMD EPYC).", "r²SCAN+rVV10 potentials and edges of a bulk crystal in our DFT code (12 atoms): 6 s on 16 vCPUs (AMD EPYC).", "HSE06 band edges of a bulk crystal in our DFT code (12 atoms): 9 s on 16 vCPUs (AMD EPYC).", "r²SCAN+rVV10 relaxation of a slab in our DFT code, 7 runs (32 to 80 atoms): 51 to 688 s each on 16 vCPUs (Intel Xeon).", "r²SCAN+rVV10 single point of a slab in our DFT code, 7 runs (32 to 80 atoms): 42 to 283 s each on 16 vCPUs (Intel Xeon)."]}